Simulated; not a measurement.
{"material": "P-3m1 CaMg₂Sb₂(0001) on I4mm Pb₂ZrTiO₆(110) [perovskite (100)]", "family": "junctions of semiconductors and insulators", "design": {"substrate": "Pb2ZrTiO6", "film": "CaMg2Sb2", "fit": 1}, "method": "One abrupt interface between two stoichiometric slabs in vacuum, at 0 K, with the film strained to the substrate. Indices are on the axes of each space group's standard setting. Each crystal was relaxed beforehand in r²SCAN+rVV10 in VASP. The learned potential PET-MAD ranked its faces and endings, and with D3 chose the arrangement, and but for magnetic metals and some other magnets set the film's thinning and inner displacements and each slab's far face, which DFT holds as they are. r²SCAN+rVV10 in our DFT code (PAW, 480 eV, dipole correction) relaxed up to 6 Å on each side of the interface, and the same atoms of each slab alone, for up to three pairs of endings. The values are those of the pair with the highest work of separation less the cost of its two cuts, which is the potential's less what the bare slabs gain in DFT. Band edges are those of the unstrained bulk crystals in HSE06, plus any spin–orbit shift, lined up by the atoms' potentials in each slab's middle, and followed to the interface along any field there. The spin–orbit shifts of Pb₂ZrTiO₆ are HSE06's own, on that build. They're how far the whole zone's edges move, against the mean potential, when the coupling is turned on. The spin–orbit shifts of CaMg₂Sb₂ are from r²SCAN in VASP.", "check_against_measurements": {"summary": "The valence offsets were compared with published measurements on 103 pairs, whatever face was measured, and the conduction offsets on 40, many of them derived from measured gaps. They were 0.91 and 0.93 eV off (root mean square). Half of the valence offsets were within 0.38 eV, but 19 missed by over 1 eV, and the worst by 3.9 eV. Sorted afterwards, those with a face that is said to be made neutral by a partly filled plane, or with a warning of a field, did no better than predicting no change, and those with a gap of over 6 eV were about 1.2 eV off. The work and the dipole are unchecked. About a fifth of the library was added after this comparison: most of its magnets, ordered alloys and semimetals, every crystal of over 24 atoms, and those with Pr, Nd or a noble gas.", "properties": {"valence offset": {"bar": "missed, with a mean error in a change of 0.92 eV, against a bar of 0.35 and 1.76 for predicting no change", "least_change_taken_as_resolved": "0.95 eV"}, "conduction offset": {"bar": "missed, with a mean error in a change of 0.70 eV, against a bar of 0.35 and 1.42 for predicting no change", "least_change_taken_as_resolved": "0.95 eV"}}}, "known_limit": "Our DFT code often warns that a k-mesh, which is shifted off Γ, lacks the crystal's symmetry. For 107 bulk crystals with that warning, the HSE06 gaps were within 0.1 eV of VASP's. Its effect on the slabs is untested.", "warnings": ["Pb₂ZrTiO₆ is a small ordered cell, which stands for a crystal whose mixed atoms are usually disordered. Its gap and band edges may differ from a random one's by a few tenths of an eV.", "Nothing tests how far the two crystals would react in time, or whether this interface could be grown. Other faces, endings or oxygen contents can give very different values."], "caution": "Some of these results are doubtful; see the notes after them.", "substrate": {"formula": "Pb2ZrTiO6", "space_group": "I4mm", "lattice_lengths_A": [5.683, 5.683, 8.287], "face": "(110)", "cells_in_the_ending": 1, "outer_planes_before_relaxing": "ZrTiO₄, Pb₂O₂ at 2.0 Å", "on_the_relaxed_bare_face": "each element's outermost atom lies at a depth of 0.0 Å for O, 0.3 Å for Zr, 0.3 Å for Ti and 1.7 Å for Pb", "hse06_gap_eV": 3.11, "r2scan_rvv10_gap_without_spin_orbit_coupling_eV": 2.58, "spin_orbit_coupling_included": true, "bare_ionisation_energy_eV": 5.96, "bare_electron_affinity_eV": 2.84}, "film": {"formula": "CaMg2Sb2", "space_group": "P-3m1", "lattice_lengths_A": [4.652, 4.652, 7.538], "face": "(0001)", "cells_in_the_ending": 1, "outer_planes_before_relaxing": "Mg, Sb at 0.9 Å, Ca at 2.8 Å", "on_the_relaxed_bare_face": "each element's outermost atom lies at a depth of 0.0 Å for Mg, 0.5 Å for Sb and 2.4 Å for Ca", "note": "The lattice lengths are the unstrained crystal's, and the bare levels the strained film's.", "hse06_gap_eV": 1.17, "r2scan_rvv10_gap_without_spin_orbit_coupling_eV": 1.15, "spin_orbit_coupling_included": true, "bare_ionisation_energy_eV": 4.26, "bare_electron_affinity_eV": 3.08}, "fit": "5 cells of CaMg₂Sb₂(0001) on 3 of Pb₂ZrTiO₆(110), with [1-100] along [001], in 99.9 Å² and 225 atoms; the film is strained by +3.7% and +2.9% in the plane and −1.9% along its normal", "values": {"valence_offset_eV": 2.91, "conduction_offset_eV": 0.97, "work_of_separation_J_per_m2": 1.31, "shortest_distance_across_A": 2.03, "interface_dipole_eV": 1.21, "alignment": "staggered (type II), with the lower conduction edge in Pb₂ZrTiO₆ and the higher valence edge in CaMg₂Sb₂"}, "standard_errors": {}, "definitions": {"valence_offset_eV": "The film's valence edge less the substrate's.", "conduction_offset_eV": "The film's conduction edge less the substrate's.", "work_of_separation_J_per_m2": "The energy to part the interface into two relaxed slabs, with the film still strained.", "shortest_distance_across_A": "The shortest distance between an atom of the substrate and one of the film.", "interface_dipole_eV": "How far joining raises the film's levels against the substrate's, from where a common vacuum level puts them."}, "search": ["the learned potential PET-MAD, with D3's dispersion, relaxed 32 placings of 2 pairs of endings, and has a work of separation of 1.35 J/m² for this one", "Pb₂ZrTiO₆ ends, before relaxing and in one cell of its face, in ZrTiO₄, Pb₂O₂ at 2.0 Å", "CaMg₂Sb₂ ends, before relaxing and in one cell of its face, in Mg, Sb at 0.9 Å, Ca at 2.8 Å", "Pb₂ZrTiO₆'s indices are on its ordered cell's axes, and its (110) is the (100) face of its parent perovskite"], "other_endings": ["in the same DFT with Pb₂ZrTiO₆ ending in Pb₂O₂, ZrTiO₄ at 2.1 Å, which ranks 0.29 J/m² behind: valence offset +2.09 eV, conduction offset +0.15 eV, dipole +0.74 eV and work of separation 1.04 J/m², with a bare ionisation energy of 5.60 eV for Pb₂ZrTiO₆ and Mg–O nearest across (its joined cell's furthest atom, of Mg, moved 2.53 Å; less sure, for a rearranged joined cell)"], "bonding": "shortest distance across 2.03 Å (Mg–O, the film's atom first); contacts within 1.17 times their covalent radii and 0.7 Å of both atoms' shortest: Mg–O 10.0 per nm² at 2.03–2.31 Å, Sb–Zr 3.0 per nm² at 2.95–3.13 Å, Sb–Ti 2.0 per nm² at 2.97–3.12 Å", "structure": {"cell_A": [[-5.949, 5.769, 0.0], [-5.418, -11.539, 0.0], [0.0, 0.0, 53.76]], "symbols": "O Pb Pb O Zr Ti O O O O O Pb Pb O Zr Ti O O O O O Pb Pb O Zr Ti O O O O O Pb Pb O Zr Ti O O O O O Pb Pb O Zr Ti O O O O O Pb Pb O Zr Ti O O O O O Pb Pb O Zr Ti O O O O O Pb Pb O Zr Ti O O O O O Pb Pb O Zr Ti O O O O O Pb Pb O Zr Ti O O O O O Pb Pb O Zr Ti O O O O O Pb Pb O Zr Ti O O O O O Pb Pb O Zr Ti O O O O O Pb Pb O Zr Ti O O O O O Pb Pb O Zr Ti O O O O Mg Sb Ca Sb Mg Mg Sb Ca Sb Mg Mg Sb Ca Sb Mg Mg Sb Ca Sb Mg Mg Sb Ca Sb Mg Mg Sb Ca Sb Mg Mg Sb Ca Sb Mg Mg Sb Ca Sb Mg Mg Sb Ca Sb Mg Mg Sb Ca Sb Mg Mg Sb Ca Sb Mg Mg Sb Ca Sb Mg Mg Sb Ca Sb Mg Mg Sb Ca Sb Mg Mg Sb Ca Sb Mg", "substrate_atoms": 150, "positions_from_the_learned_potential_A": [[-6.74, 1.56, 6.95], [-1.5, -1.91, 7.05], [-4.3, -4.34, 6.98], [-3.88, -2.07, 7.08], [-7.05, 1.13, 8.95], [-4.12, -1.68, 8.9], [-2.16, -2.91, 9.0], [-5.62, -0.61, 8.84], [-2.78, -0.24, 8.87], [-4.97, -3.51, 9.05], [-3.85, -1.85, 10.91], [-4.16, -4.44, 11.06], [-1.41, -1.68, 11.01], [-6.83, 1.11, 11.04], [-4.09, -1.63, 12.99], [-7.05, 1.24, 12.99], [-5.49, -0.27, 12.99], [-2.42, -3.25, 12.99], [-5.32, -3.32, 12.99], [-2.44, -0.35, 12.99], [-6.85, 1.05, 14.94], [-1.35, -1.49, 15.0], [-4.15, -4.37, 15.0], [-3.88, -1.84, 15.06], [-7.06, 1.25, 17.01], [-4.08, -1.65, 17.01], [-2.52, -3.16, 17.01], [-5.39, -0.37, 17.01], [-2.52, -0.44, 17.01], [-5.24, -3.24, 17.01], [-3.88, -1.84, 18.96], [-4.15, -4.37, 19.02], [-1.35, -1.49, 19.02], [-6.85, 1.05, 19.08], [-4.12, -1.62, 20.97], [-7.08, 1.24, 21.03], [-5.49, -0.25, 21.12], [-2.39, -3.23, 20.96], [-5.32, -3.34, 21.04], [-2.44, -0.35, 21.04], [-6.91, 1.19, 23.09], [-1.31, -1.51, 22.83], [-4.21, -4.46, 22.9], [-3.74, -1.99, 22.95], [-7.14, 1.33, 25.17], [-4.08, -1.69, 24.75], [-2.6, -3.06, 25.38], [-5.37, -0.41, 24.87], [-2.65, -0.4, 24.59], [-5.29, -3.18, 24.57], [-6.39, -9.98, 6.95], [-7.09, -7.68, 7.05], [-4.48, 1.42, 6.98], [-4.06, 3.7, 7.08], [-1.28, 1.13, 8.95], [-4.3, 4.09, 8.9], [-7.76, -8.68, 9.0], [-5.8, 5.16, 8.84], [-8.38, -6.01, 8.87], [-5.14, 2.26, 9.05], [-9.45, -7.62, 10.91], [-4.34, 1.33, 11.06], [-7.01, -7.45, 11.01], [-6.47, -10.43, 11.04], [-4.26, 4.14, 12.99], [-1.28, 1.24, 12.99], [-5.67, 5.5, 12.99], [-2.59, 2.52, 12.99], [-5.5, 2.45, 12.99], [-8.03, -6.12, 12.99], [-1.08, 1.05, 14.94], [-6.94, -7.26, 15.0], [-4.32, 1.39, 15.0], [-4.06, 3.93, 15.06], [-1.29, 1.25, 17.01], [-4.25, 4.12, 17.01], [-2.69, 2.61, 17.01], [-5.57, 5.4, 17.01], [-8.12, -6.21, 17.01], [-5.41, 2.53, 17.01], [-4.06, 3.93, 18.96], [-4.32, 1.39, 19.02], [-6.94, -7.26, 19.02], [-1.08, 1.05, 19.08], [-4.25, 4.1, 21.03], [-6.7, -10.28, 21.02], [-5.65, 5.47, 21.03], [-7.99, -9.0, 21.04], [-5.5, 2.46, 21.04], [-8.05, -6.11, 21.02], [-6.43, -10.53, 22.98], [-6.87, -7.16, 22.91], [-4.46, 1.34, 23.13], [-9.51, -7.51, 23.17], [-1.36, 1.05, 25.05], [-9.64, -7.3, 25.04], [-2.64, 2.55, 25.37], [-10.86, -5.94, 25.3], [-7.99, -6.24, 25.08], [-5.33, 2.57, 25.19], [-6.57, -4.21, 6.95], [-7.27, -1.91, 7.05], [-10.07, -4.34, 6.98], [-3.7, -7.84, 7.08], [-6.87, -4.64, 8.95], [-3.95, -7.45, 8.9], [-7.93, -2.91, 9.0], [-5.45, -6.38, 8.84], [-8.55, -0.24, 8.87], [-4.79, -9.28, 9.05], [-3.67, -7.62, 10.91], [-9.94, -4.44, 11.06], [-7.18, -1.68, 11.01], [-6.65, -4.66, 11.04], [-3.91, -7.4, 12.99], [-6.87, -4.53, 12.99], [-5.31, -6.04, 12.99], [-8.19, -3.25, 12.99], [-5.14, -9.09, 12.99], [-8.21, -0.35, 12.99], [-6.68, -4.72, 14.94], [-7.12, -1.49, 15.0], [-9.92, -4.37, 15.0], [-3.7, -7.61, 15.06], [-6.89, -4.52, 17.01], [-3.9, -7.42, 17.01], [-8.29, -3.16, 17.01], [-5.21, -6.14, 17.01], [-8.29, -0.44, 17.01], [-5.06, -9.01, 17.01], [-3.7, -7.61, 18.96], [-9.92, -4.37, 19.02], [-7.12, -1.49, 19.02], [-6.68, -4.72, 19.08], [-3.86, -7.42, 21.03], [-6.91, -4.51, 21.02], [-5.32, -6.1, 21.07], [-8.19, -3.24, 21.02], [-5.12, -9.11, 21.05], [-8.24, -0.3, 21.02], [-6.71, -4.78, 23.0], [-7.14, -1.5, 23.27], [-10.0, -4.38, 23.04], [-3.7, -7.6, 23.13], [-6.77, -4.46, 25.15], [-4.03, -7.49, 25.04], [-8.16, -3.06, 25.17], [-5.32, -6.21, 25.2], [-8.28, -0.44, 25.17], [-5.3, -8.89, 24.91], [-8.88, -7.08, 46.81], [-6.21, -6.31, 46.31], [-8.19, -4.38, 44.4], [-8.88, -7.07, 42.65], [-6.21, -6.3, 41.77], [-8.87, -7.07, 39.76], [-6.21, -6.3, 38.88], [-8.19, -4.38, 37.07], [-8.88, -7.07, 35.25], [-6.21, -6.3, 34.38], [-8.87, -7.07, 32.36], [-6.21, -6.3, 31.52], [-8.1, -4.36, 29.64], [-8.91, -7.25, 28.12], [-6.74, -7.52, 26.19], [-6.82, 1.0, 46.81], [-4.15, 1.77, 46.31], [-6.13, 3.7, 44.4], [-6.81, 1.0, 42.65], [-4.15, 1.78, 41.77], [-6.81, 1.0, 39.76], [-4.15, 1.78, 38.88], [-6.13, 3.7, 37.07], [-6.81, 1.0, 35.25], [-4.15, 1.78, 34.38], [-6.81, 1.0, 32.36], [-4.14, 1.76, 31.54], [-6.1, 3.68, 29.76], [-6.77, 0.96, 28.07], [-4.17, 1.83, 26.77], [-2.16, -0.16, 46.81], [-10.87, -5.15, 46.31], [-6.89, -9.0, 44.4], [-2.16, -0.15, 42.65], [-10.86, -5.15, 41.77], [-2.16, -0.15, 39.76], [-10.86, -5.15, 38.88], [-6.9, -9.0, 37.07], [-2.16, -0.15, 35.25], [-10.86, -5.15, 34.38], [-2.16, -0.15, 32.36], [-10.85, -5.14, 31.52], [-6.85, -8.99, 29.73], [-2.1, -0.02, 27.91], [-10.6, -5.25, 27.29], [-4.22, -8.23, 46.81], [-7.51, -1.69, 46.31], [-3.54, -5.53, 44.4], [-4.22, -8.23, 42.65], [-7.51, -1.68, 41.77], [-4.22, -8.23, 39.76], [-7.5, -1.69, 38.88], [-3.54, -5.53, 37.07], [-4.22, -8.23, 35.25], [-7.51, -1.68, 34.38], [-4.22, -8.23, 32.36], [-7.51, -1.68, 31.52], [-3.64, -5.6, 29.62], [-4.22, -8.24, 27.92], [-7.55, -1.64, 26.73], [-5.52, -3.62, 46.81], [-2.86, -2.84, 46.31], [-4.83, -0.92, 44.4], [-5.52, -3.61, 42.65], [-2.85, -2.84, 41.77], [-5.52, -3.61, 39.76], [-2.85, -2.84, 38.88], [-4.83, -0.92, 37.07], [-5.52, -3.61, 35.25], [-2.85, -2.84, 34.38], [-5.52, -3.61, 32.36], [-2.86, -2.84, 31.48], [-4.85, -0.93, 29.68], [-5.59, -3.5, 27.86], [-2.79, -2.83, 27.39]], "relaxed_positions_A": [[-6.74, 1.56, 6.95], [-1.5, -1.91, 7.05], [-4.3, -4.34, 6.98], [-3.88, -2.07, 7.08], [-7.05, 1.13, 8.95], [-4.12, -1.68, 8.9], [-2.16, -2.91, 9.0], [-5.62, -0.61, 8.84], [-2.78, -0.24, 8.87], [-4.97, -3.51, 9.05], [-3.85, -1.85, 10.91], [-4.16, -4.44, 11.06], [-1.41, -1.68, 11.01], [-6.83, 1.11, 11.04], [-4.09, -1.63, 12.99], [-7.05, 1.24, 12.99], [-5.49, -0.27, 12.99], [-2.42, -3.25, 12.99], [-5.32, -3.32, 12.99], [-2.44, -0.35, 12.99], [-6.85, 1.05, 14.94], [-1.35, -1.49, 15.0], [-4.15, -4.37, 15.0], [-3.88, -1.84, 15.06], [-7.06, 1.25, 17.01], [-4.08, -1.65, 17.01], [-2.52, -3.16, 17.01], [-5.39, -0.37, 17.01], [-2.52, -0.44, 17.01], [-5.24, -3.24, 17.01], [-3.88, -1.84, 18.96], [-4.15, -4.37, 19.02], [-1.35, -1.49, 19.02], [-6.85, 1.05, 19.08], [-4.12, -1.62, 20.99], [-7.07, 1.23, 21.04], [-5.48, -0.24, 21.14], [-2.39, -3.24, 20.95], [-5.32, -3.34, 21.02], [-2.44, -0.36, 21.03], [-6.93, 1.22, 23.07], [-1.35, -1.54, 22.85], [-4.18, -4.45, 22.91], [-3.72, -2.02, 22.97], [-7.13, 1.32, 25.15], [-4.11, -1.69, 24.8], [-2.59, -3.05, 25.36], [-5.41, -0.4, 24.86], [-2.71, -0.36, 24.52], [-5.34, -3.14, 24.47], [-6.39, -9.98, 6.95], [-7.09, -7.68, 7.05], [-4.48, 1.42, 6.98], [-4.06, 3.7, 7.08], [-1.28, 1.13, 8.95], [-4.3, 4.09, 8.9], [-7.76, -8.68, 9.0], [-5.8, 5.16, 8.84], [-8.38, -6.01, 8.87], [-5.14, 2.26, 9.05], [-9.45, -7.62, 10.91], [-4.34, 1.33, 11.06], [-7.01, -7.45, 11.01], [-6.47, -10.43, 11.04], [-4.26, 4.14, 12.99], [-1.28, 1.24, 12.99], [-5.67, 5.5, 12.99], [-2.59, 2.52, 12.99], [-5.5, 2.45, 12.99], [-8.03, -6.12, 12.99], [-1.08, 1.05, 14.94], [-6.94, -7.26, 15.0], [-4.32, 1.39, 15.0], [-4.06, 3.93, 15.06], [-1.29, 1.25, 17.01], [-4.25, 4.12, 17.01], [-2.69, 2.61, 17.01], [-5.57, 5.4, 17.01], [-8.12, -6.21, 17.01], [-5.41, 2.53, 17.01], [-4.06, 3.93, 18.96], [-4.32, 1.39, 19.02], [-6.94, -7.26, 19.02], [-1.08, 1.05, 19.08], [-4.27, 4.11, 21.04], [-6.69, -10.29, 21.03], [-5.66, 5.47, 21.01], [-8.0, -9.02, 21.03], [-5.5, 2.45, 21.01], [-8.05, -6.13, 20.98], [-6.42, -10.52, 22.97], [-6.9, -7.19, 22.93], [-4.44, 1.34, 23.12], [-9.49, -7.53, 23.17], [-1.38, 1.05, 25.02], [-9.65, -7.31, 25.05], [-2.65, 2.55, 25.37], [-10.86, -5.93, 25.29], [-7.97, -6.25, 25.04], [-5.33, 2.58, 25.21], [-6.57, -4.21, 6.95], [-7.27, -1.91, 7.05], [-10.07, -4.34, 6.98], [-3.7, -7.84, 7.08], [-6.87, -4.64, 8.95], [-3.95, -7.45, 8.9], [-7.93, -2.91, 9.0], [-5.45, -6.38, 8.84], [-8.55, -0.24, 8.87], [-4.79, -9.28, 9.05], [-3.67, -7.62, 10.91], [-9.94, -4.44, 11.06], [-7.18, -1.68, 11.01], [-6.65, -4.66, 11.04], [-3.91, -7.4, 12.99], [-6.87, -4.53, 12.99], [-5.31, -6.04, 12.99], [-8.19, -3.25, 12.99], [-5.14, -9.09, 12.99], [-8.21, -0.35, 12.99], [-6.68, -4.72, 14.94], [-7.12, -1.49, 15.0], [-9.92, -4.37, 15.0], [-3.7, -7.61, 15.06], [-6.89, -4.52, 17.01], [-3.9, -7.42, 17.01], [-8.29, -3.16, 17.01], [-5.21, -6.14, 17.01], [-8.29, -0.44, 17.01], [-5.06, -9.01, 17.01], [-3.7, -7.61, 18.96], [-9.92, -4.37, 19.02], [-7.12, -1.49, 19.02], [-6.68, -4.72, 19.08], [-3.87, -7.41, 21.03], [-6.91, -4.52, 21.03], [-5.32, -6.08, 21.04], [-8.19, -3.25, 21.01], [-5.12, -9.1, 21.02], [-8.23, -0.31, 20.99], [-6.73, -4.79, 22.98], [-7.13, -1.54, 23.26], [-9.98, -4.36, 23.07], [-3.71, -7.62, 23.12], [-6.78, -4.47, 25.12], [-4.02, -7.46, 25.04], [-8.17, -3.07, 25.15], [-5.31, -6.2, 25.17], [-8.3, -0.44, 25.18], [-5.33, -8.88, 24.92], [-8.88, -7.06, 46.85], [-6.21, -6.28, 46.35], [-8.19, -4.36, 44.44], [-8.87, -7.05, 42.69], [-6.21, -6.28, 41.81], [-8.87, -7.05, 39.8], [-6.21, -6.28, 38.92], [-8.19, -4.36, 37.11], [-8.87, -7.05, 35.3], [-6.21, -6.28, 34.42], [-8.87, -7.05, 32.41], [-6.21, -6.27, 31.53], [-8.09, -4.32, 29.67], [-8.92, -7.19, 28.09], [-6.74, -7.54, 26.16], [-6.81, 1.02, 46.85], [-4.15, 1.79, 46.35], [-6.13, 3.72, 44.44], [-6.81, 1.03, 42.69], [-4.15, 1.8, 41.81], [-6.81, 1.03, 39.8], [-4.14, 1.8, 38.92], [-6.13, 3.72, 37.11], [-6.81, 1.03, 35.3], [-4.15, 1.8, 34.42], [-6.81, 1.03, 32.41], [-4.14, 1.79, 31.56], [-6.1, 3.7, 29.8], [-6.77, 0.99, 28.06], [-4.16, 1.84, 26.79], [-2.16, -0.13, 46.85], [-10.86, -5.13, 46.35], [-6.89, -8.97, 44.44], [-2.16, -0.13, 42.69], [-10.86, -5.12, 41.81], [-2.16, -0.13, 39.8], [-10.86, -5.12, 38.92], [-6.89, -8.97, 37.11], [-2.16, -0.13, 35.3], [-10.86, -5.12, 34.42], [-2.16, -0.13, 32.41], [-10.84, -5.12, 31.52], [-6.88, -8.96, 29.75], [-2.09, -0.02, 27.88], [-10.61, -5.2, 27.25], [-4.22, -8.21, 46.85], [-7.51, -1.67, 46.35], [-3.54, -5.51, 44.44], [-4.22, -8.2, 42.69], [-7.51, -1.66, 41.81], [-4.22, -8.2, 39.8], [-7.5, -1.66, 38.92], [-3.54, -5.51, 37.11], [-4.22, -8.2, 35.3], [-7.51, -1.66, 34.42], [-4.22, -8.2, 32.41], [-7.51, -1.66, 31.54], [-3.62, -5.56, 29.67], [-4.21, -8.19, 27.91], [-7.57, -1.63, 26.75], [-5.52, -3.6, 46.85], [-2.85, -2.82, 46.35], [-4.83, -0.89, 44.44], [-5.52, -3.59, 42.69], [-2.85, -2.82, 41.81], [-5.51, -3.59, 39.8], [-2.85, -2.82, 38.92], [-4.83, -0.9, 37.11], [-5.52, -3.59, 35.3], [-2.85, -2.82, 34.42], [-5.51, -3.59, 32.41], [-2.86, -2.82, 31.5], [-4.86, -0.89, 29.72], [-5.54, -3.47, 27.78], [-2.76, -2.81, 27.37]], "largest_force_eV_per_A": 0.043}, "notes_on_the_results": {"warnings": ["The joined cell has rearranged, moving an atom of Mg in CaMg₂Sb₂ by 1.6 Å, and another search could end elsewhere.", "The comparison with measurements had no search of the whole zone, and took every spin–orbit shift from r²SCAN, so it doesn't test how the edges of Pb₂ZrTiO₆ are found here."]}, "run_times": ["structure search with the learned potential PET-MAD and D3 (225 atoms): 679 s on 16 vCPUs (AMD EPYC).", "r²SCAN+rVV10 potentials and edges of a bulk crystal in our DFT code, 2 runs (5 to 10 atoms): 6 to 7 s each on 16 vCPUs (AMD EPYC, Intel Xeon).", "HSE06 band edges of a bulk crystal in our DFT code, 2 runs (5 to 10 atoms): 7 to 39 s each on 16 vCPUs (AMD EPYC, Intel Xeon).", "r²SCAN+rVV10 relaxation of a slab in our DFT code, 5 runs (75 to 225 atoms): 34 to 1,689 s each on 16 vCPUs (AMD EPYC, Intel Xeon).", "r²SCAN+rVV10 single point of a slab in our DFT code, 5 runs (75 to 225 atoms): 115 to 562 s each on 16 vCPUs (AMD EPYC, Intel Xeon).", "HSE06 band edges of Pb₂ZrTiO₆, at listed points and over the zone, in our DFT code (10 atoms): 21 s on 16 vCPUs (AMD EPYC).", "HSE06 band edges of Pb₂ZrTiO₆ over the zone, without and with spin–orbit coupling, each started from r²SCAN, in our DFT code (10 atoms): 351 s on 16 vCPUs (Intel Xeon).", "HSE06 band edges of CaMg₂Sb₂, at listed points and over the zone, in our DFT code (5 atoms): 18 s on 16 vCPUs (AMD EPYC)."]}